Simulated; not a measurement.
{"formula": "Sr2Pd3Ag", "space_group": "R-3m", "property": "plasma frequency and Fermi velocity", "method": {"name": "r²SCAN", "program": "The DFT code and BoltzTraP2 26.3.1", "known_error": "In our tests on 28 metals, its plasma frequencies missed the measured ones by 13% in the median and were mostly too high, most of all in the magnets Fe and FeSn, at 1.7 and 2.6 times the measured."}, "notes": ["BoltzTraP2 interpolated the bands from 189 irreducible k-points. The sums over the Fermi surface are at 300 K, without spin–orbit coupling. The plasma frequency is Drude's, unscreened. All electrons are taken to have one mean free path λ, which isn't calculated. Correlations that make electrons heavier are left out."], "structure": {"cell": {"a": 5.684, "c": 13.494}, "sites": [["Sr", "6c", 0, 0, 0.3755], ["Pd", "9d", 0.5, 0, 0.5], ["Ag", "3a", 0, 0, 0]], "relaxed_in": "r²SCAN", "starting_structure": "a guess, made by putting other elements into another crystal's structure, and relaxing or resizing it with learned potentials"}, "values": {"plasma_frequency_eV": 3.93, "rms_fermi_velocity_1e5_m_per_s": 5.75, "resistivity_times_mean_free_path_1e-16_ohm_m2": 19.6, "lowest_plasma_frequency_eV": 3.79, "highest_plasma_frequency_eV": 4.2, "resistivity_times_mean_free_path_along_best_axis_1e-16_ohm_m2": 17.4, "resistivity_times_mean_free_path_along_worst_axis_1e-16_ohm_m2": 20.9}, "ground_state": {"method": "r²SCAN", "program": "dft", "energy_above_hull_meV_per_atom": 1, "magnetic_order": "none"}, "notes_on_the_results": {"notes": ["The plasma frequency is 3.79 eV in the ab plane and 4.20 along c, with a root mean square of 3.93. On their own k-mesh, these sums have 0.38 states per eV and atom at the Fermi level.", "The resistivity times λ is 20.9 × 10⁻¹⁶ Ω m² in the ab plane and 17.4 along c, with a harmonic mean of 19.6."]}, "run_times": {"this_property": ["r²SCAN single point with band energies, 2 runs (6 atoms, 7×7×7 k-mesh): 12 s (bands at 77 k-points) and 23 s (bands at 189 k-points) on 4 vCPUs (AMD EPYC).", "r²SCAN single point with band energies (6 atoms, 7×7×7 k-mesh, bands at 320 k-points): 10 s on 16 vCPUs (AMD EPYC).", "BoltzTraP2, band interpolation and Boltzmann transport, 2 runs (6 atoms, 4 bands): 6 s (77 irreducible k-points) and 6 s (189 irreducible k-points) on 4 vCPUs (Intel Xeon).", "Together these used 5.8 vCPU-minutes."]}}